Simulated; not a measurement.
{"material": "R-3 Y₆WO₁₂(10-11) on C2/m Zn₂V₂O₇(021)", "family": "junctions of semiconductors and insulators", "design": {"substrate": "Zn2V2O7", "film": "Y6WO12", "fit": 1}, "method": "One abrupt interface between two stoichiometric slabs in vacuum, at 0 K, with the film strained to the substrate. Indices are on the axes of each space group's standard setting. Each crystal was relaxed beforehand in r²SCAN+rVV10 in VASP. The learned potential PET-MAD ranked its faces and endings, and with D3 chose the arrangement, and but for magnetic metals and some other magnets set the film's thinning and inner displacements and each slab's far face, which DFT holds as they are. r²SCAN+rVV10 in our DFT code (PAW, 480 eV, dipole correction) relaxed up to 6 Å on each side of the interface, and the same atoms of each slab alone, for up to three pairs of endings. The values are those of the pair with the highest work of separation less the cost of its two cuts, which is the potential's less what the bare slabs gain in DFT. Band edges are those of the unstrained bulk crystals in HSE06, plus any spin–orbit shift from r²SCAN in VASP, lined up by the atoms' potentials in each slab's middle, and followed to the interface along any field there.", "check_against_measurements": {"summary": "The valence offsets were compared with published measurements on 103 pairs, whatever face was measured, and the conduction offsets on 40, many of them derived from measured gaps. They were 0.91 and 0.93 eV off (root mean square). Half of the valence offsets were within 0.38 eV, but 19 missed by over 1 eV, and the worst by 3.9 eV. Sorted afterwards, those with a face that is said to be made neutral by a partly filled plane, or with a warning of a field, did no better than predicting no change, and those with a gap of over 6 eV were about 1.2 eV off. The work and the dipole are unchecked. About a fifth of the library was added after this comparison: most of its magnets, ordered alloys and semimetals, every crystal of over 24 atoms, and those with Pr, Nd or a noble gas.", "properties": {"valence offset": {"bar": "missed, with a mean error in a change of 0.92 eV, against a bar of 0.35 and 1.76 for predicting no change", "least_change_taken_as_resolved": "0.95 eV"}, "conduction offset": {"bar": "missed, with a mean error in a change of 0.70 eV, against a bar of 0.35 and 1.42 for predicting no change", "least_change_taken_as_resolved": "0.95 eV"}}}, "warnings": ["Nothing tests how far the two crystals would react in time, or whether this interface could be grown. Other faces, endings or oxygen contents can give very different values."], "caution": "Some of these results are doubtful; see the notes after them.", "substrate": {"formula": "Zn2V2O7", "space_group": "C2/m", "lattice_lengths_A": [6.448, 8.465, 4.968], "face": "(021)", "cells_in_the_ending": 1, "outer_planes_before_relaxing": "O, O at 1.3 Å, ZnVO at 1.7 Å, O₂ at 2.1 Å", "on_the_relaxed_bare_face": "each element's outermost atom lies at a depth of 0.0 Å for O, 1.5 Å for V and 1.8 Å for Zn", "hse06_gap_eV": 3.45, "r2scan_rvv10_gap_without_spin_orbit_coupling_eV": 2.27, "spin_orbit_coupling_included": true, "bare_ionisation_energy_eV": 8.78, "bare_electron_affinity_eV": 5.33}, "film": {"formula": "Y6WO12", "space_group": "R-3", "lattice_lengths_A": [9.737, 9.737, 9.293], "face": "(10-11)", "cells_in_the_ending": 1, "outer_planes_before_relaxing": "YO₂, YO at 0.8 Å, YO at 1.7 Å, O₂ at 2.4 Å", "on_the_relaxed_bare_face": "each element's outermost atom lies at a depth of 0.0 Å for O, 0.3 Å for Y and 2.6 Å for W", "note": "The lattice lengths are the unstrained crystal's, and the bare levels the strained film's.", "hse06_gap_eV": 4.42, "r2scan_rvv10_gap_without_spin_orbit_coupling_eV": 3.46, "spin_orbit_coupling_included": true, "bare_ionisation_energy_eV": 7.05, "bare_electron_affinity_eV": 2.63}, "fit": "2 cells of Y₆WO₁₂(10-11) on 2 of Zn₂V₂O₇(021), with [1-10-1] along [100], in 82.7 Å² and 246 atoms; the film is strained by +2.6% and −1.1% in the plane and −0.7% along its normal", "values": {"valence_offset_eV": 0.52, "conduction_offset_eV": 1.48, "work_of_separation_J_per_m2": 1.4, "shortest_distance_across_A": 1.87, "interface_dipole_eV": -1.21, "alignment": "staggered (type II), with the lower conduction edge in Zn₂V₂O₇ and the higher valence edge in Y₆WO₁₂"}, "standard_errors": {}, "definitions": {"valence_offset_eV": "The film's valence edge less the substrate's.", "conduction_offset_eV": "The film's conduction edge less the substrate's.", "work_of_separation_J_per_m2": "The energy to part the interface into two relaxed slabs, with the film still strained.", "shortest_distance_across_A": "The shortest distance between an atom of the substrate and one of the film.", "interface_dipole_eV": "How far joining raises the film's levels against the substrate's, from where a common vacuum level puts them."}, "search": ["the learned potential PET-MAD, with D3's dispersion, relaxed 48 placings of 3 pairs of endings, and has a work of separation of 1.44 J/m² for this one", "Zn₂V₂O₇ ends, before relaxing and in one cell of its face, in O, O at 1.3 Å, ZnVO at 1.7 Å, O₂ at 2.1 Å", "Y₆WO₁₂ ends, before relaxing and in one cell of its face, in YO₂, YO at 0.8 Å, YO at 1.7 Å, O₂ at 2.4 Å"], "other_endings": ["in the same DFT with Y₆WO₁₂ ending in YO, YO₂ at 0.7 Å, YO₂ at 1.8 Å, YO at 2.5 Å, which ranks 0.38 J/m² behind: valence offset +1.88 eV, conduction offset +2.84 eV, dipole −1.63 eV and work of separation 1.28 J/m², with a bare ionisation energy of 5.27 eV for Y₆WO₁₂ and O–Zn nearest across (its joined cell's furthest atom, of O, moved 2.22 Å; less sure, for a field in a slab, a rearranged joined cell and the start of a reaction or of mixing)", "in the same DFT with Y₆WO₁₂ ending in YO, O₂ at 0.8 Å, WO at 1.2 Å, O at 1.6 Å, which ranks 0.51 J/m² behind: valence offset +0.91 eV, conduction offset +1.88 eV, dipole −0.66 eV and work of separation 1.16 J/m², with a bare ionisation energy of 7.21 eV for Y₆WO₁₂ and O–Zn nearest across (its joined cell's furthest atom, of Zn, moved 1.16 Å)"], "bonding": "shortest distance across 1.87 Å (O–Zn, the film's atom first); contacts within 1.17 times their covalent radii and 0.7 Å of both atoms' shortest: O–Zn 4.8 per nm² at 1.87–2.02 Å, Y–O 9.7 per nm² at 2.30–2.85 Å", "structure": {"cell_A": [[6.448, 0.0, 0.0], [2.405, 12.829, 0.0], [0.0, 0.0, 51.2]], "symbols": "O O Zn V O O O V Zn O O O O Zn V O O O V Zn O O O O Zn V O O O V Zn O O O O Zn V O O O V Zn O O O O Zn V O O O V Zn O O O O Zn V O O O V Zn O O O O Zn V O O O V Zn O O O O Zn V O O O V Zn O O O O Zn V O O O V Zn O O O O Zn V O O O V Zn O O O O Zn V O O O V Zn O O O O Zn V O O O V Zn O O O O Y Y O O Y O O W O O Y O O Y Y O O O O Y Y O O Y O O W O O Y O O Y Y O O O O Y Y O O Y O O W O O Y O O Y Y O O O O Y Y O O Y O O W O O Y O O Y Y O O O O Y Y O O Y O O W O O Y O O Y Y O O O O Y Y O O Y O O W O O Y O O Y Y O O", "substrate_atoms": 132, "positions_from_the_learned_potential_A": [[3.03, 5.71, 6.89], [0.9, 4.73, 8.29], [1.15, 2.75, 8.7], [2.86, 5.23, 8.38], [1.68, 0.93, 8.34], [4.65, 5.16, 8.94], [2.96, 3.38, 8.66], [6.18, 5.83, 9.04], [4.2, 2.13, 9.25], [4.43, 0.21, 9.41], [6.05, 2.64, 9.86], [6.49, 5.94, 10.74], [3.97, 2.12, 11.31], [3.96, 0.01, 11.42], [6.18, 2.53, 11.61], [3.25, 4.93, 11.8], [1.44, 2.94, 11.78], [6.14, 0.97, 12.18], [3.08, 3.3, 12.25], [5.3, 5.78, 12.32], [5.49, 3.75, 12.64], [2.84, 0.04, 13.11], [3.22, 3.06, 13.92], [5.09, 5.76, 14.39], [5.25, 3.71, 14.7], [7.39, 6.2, 14.78], [6.45, 2.15, 14.96], [4.64, 0.15, 15.1], [7.27, 4.57, 15.25], [6.32, 0.52, 15.42], [2.02, 3.01, 15.51], [2.17, 0.96, 15.82], [4.04, 3.66, 16.29], [6.45, 0.26, 17.1], [1.87, 2.96, 17.57], [2.02, 0.92, 17.88], [4.17, 3.41, 17.96], [1.2, 5.77, 18.14], [5.85, 3.77, 18.28], [4.04, 1.78, 18.43], [1.08, 4.14, 18.6], [5.25, 0.22, 18.69], [3.38, 4.58, 19.0], [0.82, 0.87, 19.47], [1.2, 3.89, 20.28], [4.9, 0.2, 20.81], [3.08, 4.58, 21.1], [0.91, 0.64, 21.16], [4.23, 2.94, 21.4], [2.54, 0.93, 21.72], [5.22, 5.38, 21.49], [4.27, 1.35, 21.95], [6.38, 3.81, 21.82], [6.45, 1.8, 22.12], [1.6, 4.83, 22.54], [4.45, 1.18, 23.7], [6.35, 3.82, 24.01], [6.37, 1.79, 24.51], [1.98, 4.3, 24.12], [0.9, 0.06, 24.38], [3.75, 4.66, 23.61], [2.12, 2.65, 24.36], [5.06, 4.78, 24.67], [2.73, 0.85, 24.81], [1.92, 5.31, 25.52], [4.52, 4.01, 26.06], [7.45, 12.13, 6.89], [5.32, 11.15, 8.29], [5.58, 9.17, 8.7], [7.28, 11.65, 8.38], [6.11, 7.35, 8.34], [2.63, 11.57, 8.94], [7.39, 9.8, 8.66], [4.16, 12.24, 9.04], [2.17, 8.54, 9.25], [2.41, 6.63, 9.41], [4.03, 9.06, 9.86], [4.47, 12.35, 10.74], [1.95, 8.53, 11.31], [1.94, 6.42, 11.42], [4.15, 8.94, 11.61], [7.67, 11.34, 11.8], [5.87, 9.36, 11.78], [4.12, 7.39, 12.18], [7.51, 9.72, 12.25], [3.28, 12.19, 12.32], [3.47, 10.16, 12.64], [7.27, 6.46, 13.11], [7.65, 9.47, 13.92], [3.07, 12.17, 14.39], [3.22, 10.13, 14.7], [5.37, 12.62, 14.78], [4.43, 8.56, 14.96], [2.62, 6.57, 15.1], [5.25, 10.99, 15.25], [4.3, 6.93, 15.42], [6.45, 9.42, 15.51], [6.6, 7.38, 15.82], [2.02, 10.08, 16.29], [4.43, 6.68, 17.1], [6.3, 9.38, 17.57], [6.45, 7.33, 17.88], [2.15, 9.82, 17.96], [5.63, 12.18, 18.14], [3.83, 10.19, 18.28], [2.02, 8.19, 18.43], [5.5, 10.55, 18.6], [3.22, 6.63, 18.69], [7.8, 11.0, 19.0], [5.25, 7.28, 19.47], [5.63, 10.3, 20.28], [2.97, 6.62, 20.77], [7.53, 10.98, 21.08], [5.41, 7.01, 21.11], [2.3, 9.35, 21.4], [7.02, 7.39, 21.65], [3.06, 11.82, 21.52], [2.27, 7.74, 21.9], [4.29, 10.28, 21.78], [4.54, 8.21, 22.06], [6.17, 10.87, 22.61], [2.57, 7.56, 23.63], [3.97, 10.19, 23.83], [4.48, 7.97, 24.0], [6.21, 10.54, 24.27], [5.43, 6.42, 24.87], [7.92, 10.76, 24.5], [5.91, 8.97, 24.84], [3.08, 11.25, 24.84], [2.11, 7.27, 25.53], [5.57, 11.75, 25.29], [3.25, 10.91, 26.49], [1.11, 0.39, 44.31], [4.9, 2.21, 44.2], [2.85, 1.41, 43.95], [4.7, 4.11, 43.33], [2.49, 3.66, 43.49], [6.46, 12.6, 43.05], [6.09, 0.88, 42.89], [6.5, 3.34, 42.13], [2.21, 1.74, 41.8], [1.87, 3.66, 41.71], [1.73, 5.52, 41.53], [3.86, 4.02, 41.27], [5.63, 12.76, 40.82], [5.14, 1.05, 40.71], [1.42, 3.49, 39.86], [5.47, 3.04, 39.82], [8.74, 12.49, 39.31], [5.52, 5.2, 39.21], [2.01, 0.28, 39.07], [6.32, 1.67, 38.21], [4.02, 3.16, 38.08], [2.0, 2.29, 37.97], [4.04, 5.3, 37.47], [1.64, 4.89, 37.38], [3.22, 0.89, 36.65], [5.14, 2.08, 36.43], [5.65, 4.44, 35.98], [1.29, 2.84, 35.74], [1.08, 4.75, 35.54], [6.11, 0.24, 35.35], [2.95, 5.06, 35.09], [2.26, 1.01, 34.65], [4.18, 2.19, 34.42], [6.97, 4.61, 33.7], [4.56, 4.2, 33.61], [5.4, 0.8, 33.11], [5.79, 12.76, 33.0], [1.08, 1.42, 32.87], [5.39, 2.8, 32.01], [3.06, 4.3, 31.91], [1.05, 3.42, 31.73], [1.91, 0.03, 31.26], [8.39, 12.44, 31.2], [2.23, 2.01, 30.38], [4.17, 3.2, 30.29], [4.63, 5.46, 29.82], [6.71, 3.88, 29.53], [7.88, 12.33, 29.34], [5.28, 1.45, 29.25], [3.31, 12.6, 28.93], [1.27, 2.17, 28.27], [3.21, 3.32, 28.25], [5.99, 5.76, 27.63], [3.68, 5.38, 27.7], [4.53, 1.91, 27.17], [2.6, 1.04, 26.79], [6.49, 2.06, 26.43], [2.32, 6.81, 44.31], [6.1, 8.62, 44.2], [4.05, 7.82, 43.95], [5.9, 10.52, 43.33], [3.69, 10.07, 43.49], [5.26, 6.18, 43.05], [7.29, 7.29, 42.89], [7.7, 9.75, 42.13], [3.41, 8.15, 41.8], [3.07, 10.08, 41.71], [2.93, 11.94, 41.53], [5.06, 10.43, 41.27], [4.43, 6.35, 40.82], [6.34, 7.46, 40.71], [2.62, 9.91, 39.86], [6.67, 9.46, 39.82], [7.54, 6.08, 39.31], [6.72, 11.62, 39.21], [3.21, 6.7, 39.07], [7.53, 8.08, 38.21], [5.22, 9.58, 38.08], [3.2, 8.7, 37.97], [5.24, 11.72, 37.47], [2.84, 11.3, 37.38], [4.42, 7.31, 36.65], [6.35, 8.49, 36.43], [6.85, 10.85, 35.98], [2.49, 9.26, 35.74], [2.28, 11.17, 35.54], [7.32, 6.66, 35.35], [4.15, 11.48, 35.09], [3.46, 7.42, 34.65], [5.38, 8.61, 34.42], [8.17, 11.03, 33.7], [5.77, 10.61, 33.61], [6.61, 7.21, 33.11], [4.59, 6.34, 33.0], [2.28, 7.84, 32.87], [6.6, 9.22, 32.01], [4.29, 10.69, 31.86], [2.28, 9.84, 31.71], [3.09, 6.45, 31.22], [7.13, 5.91, 31.26], [3.44, 8.5, 30.24], [5.45, 9.57, 30.23], [5.97, 11.99, 29.8], [8.03, 10.43, 29.5], [6.62, 5.81, 29.4], [6.29, 7.66, 29.35], [1.98, 6.03, 29.0], [2.78, 9.1, 28.08], [4.96, 9.69, 28.06], [7.3, 12.36, 27.58], [5.08, 11.83, 27.59], [5.82, 7.92, 27.0], [3.67, 7.41, 26.83], [7.78, 8.55, 26.64]], "relaxed_positions_A": [[3.03, 5.71, 6.89], [0.9, 4.73, 8.29], [1.15, 2.75, 8.7], [2.86, 5.23, 8.38], [1.68, 0.93, 8.34], [4.65, 5.16, 8.94], [2.96, 3.38, 8.66], [6.18, 5.83, 9.04], [4.2, 2.13, 9.25], [4.43, 0.21, 9.41], [6.05, 2.64, 9.86], [6.49, 5.94, 10.74], [3.97, 2.12, 11.31], [3.96, 0.01, 11.42], [6.18, 2.53, 11.61], [3.25, 4.93, 11.8], [1.44, 2.94, 11.78], [6.14, 0.97, 12.18], [3.08, 3.3, 12.25], [5.3, 5.78, 12.32], [5.49, 3.75, 12.64], [2.84, 0.04, 13.11], [3.22, 3.06, 13.92], [5.09, 5.76, 14.39], [5.25, 3.71, 14.7], [7.39, 6.2, 14.78], [6.45, 2.15, 14.96], [4.64, 0.15, 15.1], [7.27, 4.57, 15.25], [6.32, 0.52, 15.42], [2.02, 3.01, 15.51], [2.17, 0.96, 15.82], [4.04, 3.66, 16.29], [6.45, 0.26, 17.1], [1.87, 2.96, 17.57], [2.02, 0.92, 17.88], [4.17, 3.41, 17.96], [1.2, 5.77, 18.14], [5.85, 3.77, 18.28], [4.04, 1.78, 18.43], [1.08, 4.14, 18.6], [5.25, 0.22, 18.69], [3.38, 4.58, 19.0], [0.82, 0.87, 19.47], [1.2, 3.89, 20.28], [4.89, 0.19, 20.8], [3.09, 4.58, 21.12], [0.92, 0.64, 21.16], [4.23, 2.95, 21.39], [2.53, 0.94, 21.72], [5.22, 5.39, 21.49], [4.28, 1.36, 21.94], [6.39, 3.82, 21.82], [6.44, 1.8, 22.1], [1.6, 4.86, 22.52], [4.45, 1.17, 23.68], [6.34, 3.8, 23.97], [6.41, 1.81, 24.53], [2.0, 4.31, 24.1], [0.91, 0.07, 24.37], [3.75, 4.68, 23.6], [2.12, 2.66, 24.34], [5.08, 4.79, 24.65], [2.75, 0.86, 24.81], [1.91, 5.31, 25.5], [4.55, 4.04, 26.05], [7.45, 12.13, 6.89], [5.32, 11.15, 8.29], [5.58, 9.17, 8.7], [7.28, 11.65, 8.38], [6.11, 7.35, 8.34], [2.63, 11.57, 8.94], [7.39, 9.8, 8.66], [4.16, 12.24, 9.04], [2.17, 8.54, 9.25], [2.41, 6.63, 9.41], [4.03, 9.06, 9.86], [4.47, 12.35, 10.74], [1.95, 8.53, 11.31], [1.94, 6.42, 11.42], [4.15, 8.94, 11.61], [7.67, 11.34, 11.8], [5.87, 9.36, 11.78], [4.12, 7.39, 12.18], [7.51, 9.72, 12.25], [3.28, 12.19, 12.32], [3.47, 10.16, 12.64], [7.27, 6.46, 13.11], [7.65, 9.47, 13.92], [3.07, 12.17, 14.39], [3.22, 10.13, 14.7], [5.37, 12.62, 14.78], [4.43, 8.56, 14.96], [2.62, 6.57, 15.1], [5.25, 10.99, 15.25], [4.3, 6.93, 15.42], [6.45, 9.42, 15.51], [6.6, 7.38, 15.82], [2.02, 10.08, 16.29], [4.43, 6.68, 17.1], [6.3, 9.38, 17.57], [6.45, 7.33, 17.88], [2.15, 9.82, 17.96], [5.63, 12.18, 18.14], [3.83, 10.19, 18.28], [2.02, 8.19, 18.43], [5.5, 10.55, 18.6], [3.22, 6.63, 18.69], [7.8, 11.0, 19.0], [5.25, 7.28, 19.47], [5.63, 10.3, 20.28], [2.95, 6.62, 20.76], [7.54, 10.98, 21.1], [5.42, 7.02, 21.12], [2.3, 9.35, 21.39], [7.02, 7.41, 21.66], [3.06, 11.82, 21.52], [2.28, 7.75, 21.9], [4.3, 10.28, 21.78], [4.52, 8.19, 22.06], [6.17, 10.88, 22.6], [2.57, 7.55, 23.62], [3.99, 10.18, 23.83], [4.48, 7.97, 24.03], [6.21, 10.55, 24.27], [5.47, 6.43, 24.84], [7.93, 10.78, 24.48], [5.92, 8.98, 24.86], [3.09, 11.26, 24.83], [2.11, 7.26, 25.53], [5.57, 11.76, 25.28], [3.25, 10.93, 26.47], [1.12, 0.4, 44.3], [4.9, 2.21, 44.19], [2.85, 1.41, 43.95], [4.7, 4.11, 43.32], [2.49, 3.66, 43.49], [6.47, 12.6, 43.05], [6.1, 0.88, 42.89], [6.51, 3.35, 42.13], [2.21, 1.74, 41.8], [1.88, 3.67, 41.71], [1.73, 5.53, 41.53], [3.86, 4.02, 41.27], [5.63, 12.77, 40.82], [5.15, 1.05, 40.71], [1.43, 3.5, 39.86], [5.47, 3.05, 39.82], [8.74, 12.5, 39.31], [5.53, 5.21, 39.2], [2.01, 0.29, 39.07], [6.33, 1.67, 38.21], [4.02, 3.17, 38.08], [2.0, 2.3, 37.97], [4.05, 5.31, 37.47], [1.64, 4.89, 37.38], [3.23, 0.9, 36.65], [5.15, 2.08, 36.43], [5.66, 4.45, 35.98], [1.29, 2.85, 35.74], [1.08, 4.76, 35.54], [6.12, 0.25, 35.35], [2.96, 5.07, 35.09], [2.26, 1.02, 34.65], [4.19, 2.2, 34.42], [6.98, 4.62, 33.7], [4.57, 4.21, 33.61], [5.41, 0.8, 33.11], [5.8, 12.76, 33.0], [1.08, 1.43, 32.87], [5.4, 2.81, 32.01], [3.06, 4.31, 31.91], [1.05, 3.43, 31.74], [1.92, 0.04, 31.27], [8.4, 12.45, 31.2], [2.24, 2.02, 30.37], [4.17, 3.22, 30.3], [4.64, 5.48, 29.82], [6.73, 3.9, 29.52], [7.88, 12.34, 29.34], [5.29, 1.46, 29.25], [3.31, 12.6, 28.92], [1.28, 2.18, 28.29], [3.22, 3.35, 28.25], [6.0, 5.78, 27.62], [3.71, 5.4, 27.71], [4.54, 1.93, 27.18], [2.61, 1.06, 26.79], [6.49, 2.07, 26.43], [2.32, 6.81, 44.3], [6.11, 8.63, 44.19], [4.06, 7.83, 43.95], [5.91, 10.53, 43.32], [3.7, 10.08, 43.49], [5.26, 6.19, 43.05], [7.3, 7.3, 42.89], [7.71, 9.76, 42.13], [3.42, 8.16, 41.8], [3.08, 10.08, 41.71], [2.93, 11.94, 41.53], [5.07, 10.44, 41.27], [4.43, 6.35, 40.82], [6.35, 7.47, 40.71], [2.63, 9.91, 39.86], [6.68, 9.46, 39.82], [7.54, 6.08, 39.31], [6.73, 11.62, 39.2], [3.22, 6.7, 39.07], [7.53, 8.09, 38.21], [5.22, 9.58, 38.08], [3.21, 8.71, 37.97], [5.25, 11.72, 37.47], [2.84, 11.31, 37.38], [4.43, 7.31, 36.65], [6.35, 8.5, 36.43], [6.86, 10.86, 35.98], [2.49, 9.26, 35.74], [2.29, 11.17, 35.54], [7.32, 6.66, 35.35], [4.16, 11.48, 35.09], [3.46, 7.43, 34.65], [5.39, 8.61, 34.42], [8.18, 11.03, 33.7], [5.77, 10.62, 33.61], [6.61, 7.22, 33.11], [4.6, 6.35, 33.0], [2.29, 7.84, 32.87], [6.6, 9.22, 32.01], [4.3, 10.7, 31.85], [2.28, 9.84, 31.72], [3.11, 6.46, 31.24], [7.15, 5.92, 31.25], [3.45, 8.5, 30.24], [5.46, 9.6, 30.24], [5.98, 12.01, 29.79], [8.04, 10.44, 29.49], [6.64, 5.83, 29.39], [6.3, 7.68, 29.34], [1.99, 6.05, 28.97], [2.79, 9.09, 28.1], [4.95, 9.71, 28.06], [7.3, 12.37, 27.57], [5.08, 11.85, 27.6], [5.83, 7.95, 27.02], [3.69, 7.41, 26.78], [7.79, 8.55, 26.65]], "largest_force_eV_per_A": 0.013}, "notes_on_the_results": {"warnings": ["The joined cell has rearranged, moving an atom of O in Zn₂V₂O₇ by 1.4 Å, and another search could end elsewhere.", "The crystals have begun to react or mix, and the values include that. These atoms have lost at least half of their shortest bonds to their own crystal, and are bonded to the other: 1 Zn of Zn₂V₂O₇ (from O to O)."]}, "run_times": ["structure search with the learned potential PET-MAD and D3 (246 atoms): 757 s on 16 vCPUs (Intel Xeon).", "r²SCAN+rVV10 potentials and edges of a bulk crystal in our DFT code, 2 runs (11 to 19 atoms): 6 s each on 16 vCPUs (AMD EPYC, Intel Xeon).", "HSE06 band edges of a bulk crystal in our DFT code (11 atoms): 8 s on 16 vCPUs (AMD EPYC).", "HSE06 band edges of a bulk crystal in our DFT code (19 atoms): 8 s on 60 vCPUs (AMD EPYC).", "r²SCAN+rVV10 relaxation of a slab in our DFT code, 7 runs (114 to 246 atoms): 153 to 1,468 s each on 16 vCPUs (AMD EPYC, Intel Xeon).", "r²SCAN+rVV10 single point of a slab in our DFT code, 7 runs (114 to 246 atoms): 55 to 533 s each on 16 vCPUs (AMD EPYC, Intel Xeon)."]}